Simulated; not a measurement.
{"film": "amorphous In–Zn oxide (In:Zn = 1:1)", "defect": "an oxygen vacancy", "series": "Oxygen vacancies in amorphous In–Zn oxide (In:Zn = 1:1), from site to site", "method": "Plane-wave PAW DFT in our DFT code, at the one k-point (¼, ¼, ¼) and at the film's own fixed lattice. r²SCAN found the structures, with the middle of a smooth cutoff at 330 eV in the searches and then at 540 eV. HSE06, DD-PBE0 and HISS are single points at those structures, at 510 eV. DD-PBE0 has 1/ε∞ = 0.248 of exact exchange, by the film's calculated ε∞, and HISS is a double range-separated hybrid. An even number of electrons was relaxed without spin, and then tested for a lower magnetic state in r²SCAN, but in the hybrids only at saddles with a narrow gap. \"HSE06, relaxed\" is no single point, but has each structure converged again in HSE06. At each charge DFT relaxed starting structures about the site, and for a full shell that stayed there a learned potential proposed more. The lowest form at the site was taken, which needn't be the lowest in the cell. Where hops were searched, it then settled, step by step, into any lower minimum that it reaches with its electrons kept, either over less than 0.2 eV or, if that minimum is no hop away, by a way no higher than its lowest hop. Values are for the settled form unless they say otherwise. A vacancy lies at that O site of the perfect film which is left over when all O are matched to those by the least movement, so it can move while trapped electrons stay on some of the same metals. An ionised one often settles at another site, and its main level then includes that move. Annealing, which wasn't done, would let an ionised one find lower sites and the glass close up further about it, and so raise its levels. A hop moves an O or H by over 1.5 Å to another site, or changes what an H is bonded to. It keeps any trapped electrons at every minimum and saddle on its way, and in r²SCAN has a barrier back of at least 0.15 eV. Its barrier is r²SCAN's highest saddle over the start, with no zero-point energy or correction for images. Where it has several, those within 0.1 eV of that one were tested too, and some lower ones, as where its prefactor is large. Its rate adds the waiting time over any of them that lengthens the wait by a quarter or more in some method. An untested one may still be the slowest. A rate is along that one way, and counts no time in any minimum but the start. A hop's end may fall further. A single hop may be undone, so these aren't the activation energies of diffusion. Climbing-image nudged elastic bands (NEBs) ran towards the likeliest neighbouring minima. A saddle was sought at each hump, and any that converged was relaxed down both sides, until saddles, or NEBs with no hump, joined the two ends, or a few rounds had run. The lowest hops found are given, with each sort of end in turn. Rates are from harmonic transition-state theory with quantum modes and no thermal expansion, times Skodje and Truhlar's tunnelling factor for a parabolic barrier. A prefactor is one saddle's rate divided by exp(−barrier/kT), so it includes the zero-point energy, which the barrier leaves out. Every method's rate has r²SCAN's prefactor, in which any other mode within 15 cm⁻¹ of zero counts as 15. The modes are the whole cell's, at the lower cutoff. Structures and charges are r²SCAN's. In, Ga and Zn count as bonded to O within 2.65, 2.35 and 2.5 Å, and to H within 2.45, 2.2 and 2.25. A bond to O is broken or made if it passes that by 0.15 Å on both sides. Coordinates are in Å from the O, the vacant site, the H or the middle of two H.", "film's_making": "The film is modelled by 7 cubic, periodic and stoichiometric cells of 162 atoms, with no surface and no hydrogen of their own. A learned potential cooled each from a melt, at 10 K/ps from 1,900 to 700 K, at no pressure. 5 more of this film's cells were dropped for beginning to crystallise. r²SCAN relaxed the cells to zero pressure, though a cube keeps a shear stress of about 1 GPa, and aged them: it put a vacancy (neutral, and +2) or a proton at each O, or a hydride beside each metal atom, relaxed, undid that and relaxed again, and kept any form that was over 0.04 eV lower with no O–O or metal–metal bond. A wider search can still find lower ones. A sputtered or ALD film isn't made so, and its structure may differ.", "known_errors": "At 34 sites r²SCAN's search was repeated with twice the effort and another seed. Of their 50 lowest barriers, 37 stayed within 0.05 eV. The rest moved by a median of 24%, and three several-fold, mostly as the defect began in another form. At the full cutoff and with opposite finite differences, 12 hops' r²SCAN prefactors moved by 0.08 of a decade (root mean square; 20%), but the harmonic approximation itself wasn't tested. Converged again in cells eight times as large, in r²SCAN at the lower cutoff, 61 barriers moved by 0.10 eV (root mean square; 12% of their mean), and most where the defect rearranges the film widely. Nine more had saddles whose filled level lay over r²SCAN's conduction edge or within 0.3 eV of it, and at least four of those ionised. Even with their electrons kept at the defect, the nine fell by 25% on average (17% in HSE06 at those structures), and two by over 75%. At the same structures, 31 r²SCAN barriers differed in VASP by 0.05 eV (root mean square; 6%). Against the RPA at the same structures, 36 barriers of defects with H were on average 12% lower in r²SCAN, and 7 to 8% in HSE06 and DD-PBE0, while HISS's scattered by 12%. For 24 of bare vacancies, the root mean square difference was 5% in HSE06 and DD-PBE0, 10% in r²SCAN and 14% in HISS. ", "lab_check": "We found no measured barrier or rate that is known to be this defect's, so these values are unchecked. Models of films' anneals and transistors' drift that were built on like calculations have missed their tests against measurements.", "cell": {"atoms": "In36 Zn36 O90", "side_Å": 12.76, "film's_density_g/cm³": 6.32}, "site": "cell 4, site 126 (In4), an O that was chosen at random, apart from its cell's others", "charges": [{"charge": "+2", "start": {"vacant_O_site_in_the_perfect_film": {"its_metals_(and_how_many_O_each_has)": "In at 2.08 Å (6 O), In at 2.09 Å (6 O), In at 2.26 Å (6 O), In at 2.33 Å (6 O)", "Bader_charge_e": -1.3, "electron's_potential_energy_over_the_mean_at_O_eV": 0.43}}, "search": "12 relaxations at neighbouring places, 26 NEBs and 28 saddles", "hops": [{"hop": "the vacancy moves", "saddles_on_the_way": 2, "film's_change": {"furthest_move": "O by 1.51 Å", "move_over_0.5_Å": "2 O and 1 In", "bonds_broken": "4 In–O", "bonds_made": "3 In–O and 1 Zn–O"}, "saddle": {"its_unstable_mode_moves_most": "O", "moving_O's_metals": "In at 2.06 Å (5 O), In at 2.11 Å (5 O), In at 2.18 Å (6 O)", "atoms_within_3.5_Å_of_the_moving_O_xyz": "O 0.00 0.00 0.00; In 0.27 2.04 -0.15; In 1.94 -0.58 0.59; In -1.06 -1.90 -0.02; O 0.88 -2.34 0.87; O -1.26 1.88 -1.64; O 2.33 1.56 0.24; O -1.09 -1.66 -2.16; In -0.40 0.23 -2.97; In -1.41 0.94 2.54; O -2.94 -0.76 -0.50; Zn -2.88 1.16 -0.61; O -0.31 2.63 1.76; O -1.02 -1.12 2.80", "imaginary_wavenumber_cm⁻¹": 105}, "end": {"metals_about_the_emptied_site": "In4"}, "end_over_the_start_eV": {"r²SCAN": 0.03, "HSE06": -0.07, "DD-PBE0": -0.07, "HISS": -0.11}, "barrier_eV": {"r²SCAN": 0.3, "HSE06": 0.3, "DD-PBE0": 0.3, "HISS": 0.34}, "barrier's_range_across_methods": {"eV": 0.05, "percent_of_their_mean": 16}, "zero-point_change_eV": -0.01, "rates": {"100 °C": {"prefactor_THz": 6.3, "log10_of_the_rate_per_second": {"r²SCAN": 8.7, "HSE06": 8.8, "DD-PBE0": 8.8, "HISS": 8.2}, "range_in_decades": 0.7}, "250 °C": {"prefactor_THz": 6.3, "log10_of_the_rate_per_second": {"r²SCAN": 9.9, "HSE06": 10.0, "DD-PBE0": 9.9, "HISS": 9.5}, "range_in_decades": 0.5}, "400 °C": {"prefactor_THz": 6.3, "log10_of_the_rate_per_second": {"r²SCAN": 10.5, "HSE06": 10.6, "DD-PBE0": 10.6, "HISS": 10.2}, "range_in_decades": 0.4}}, "notes": ["At the end, relaxing in HSE06 led to another structure, with a move of 1.1 Å, so that has no value."]}, {"hop": "the vacancy moves", "saddles_on_the_way": 2, "film's_change": {"furthest_move": "O by 2.01 Å", "move_over_0.5_Å": "6 O, 3 In and 1 Zn", "bonds_broken": "5 In–O and 2 Zn–O", "bonds_made": "8 In–O and 1 Zn–O"}, "saddle": {"its_unstable_mode_moves_most": "O", "moving_O's_metals": "In at 2.01 Å (5 O), In at 2.05 Å (5 O), In at 2.08 Å (5 O)", "atoms_within_3.5_Å_of_the_moving_O_xyz": "O 0.00 0.00 0.00; In 1.36 -0.02 -1.48; In -1.91 0.73 0.20; In -0.07 -1.83 0.97; O 1.85 -1.79 0.02; O -2.22 -1.16 1.05; O -1.29 2.62 -0.23; O 1.01 1.94 -2.20; Zn 1.54 1.13 2.44; O 1.52 2.55 1.11; O -2.31 1.41 2.15", "imaginary_wavenumber_cm⁻¹": 79}, "end": {"metals_about_the_emptied_site": "In3Zn"}, "end_over_the_start_eV": {"r²SCAN": -0.42, "HSE06": -0.39, "DD-PBE0": -0.39, "HISS": -0.51}, "barrier_eV": {"r²SCAN": 0.35, "HSE06": 0.27, "DD-PBE0": 0.28, "HISS": 0.14}, "barrier's_range_across_methods": {"eV": 0.21, "percent_of_their_mean": 82}, "zero-point_change_eV": 0.05, "other_saddles_that_slow_it": [{"over_r²SCAN's_highest_eV": {"r²SCAN": -0.12, "HSE06": -0.05, "DD-PBE0": -0.05, "HISS": 0.04}, "imaginary_wavenumber_cm⁻¹": 47, "zero-point_change_eV": 0.02, "prefactor_THz": {"100 °C": 0.81, "250 °C": 0.88, "400 °C": 0.92}}], "rates": {"100 °C": {"prefactor_THz": 0.23, "log10_of_the_rate_per_second": {"r²SCAN": 6.6, "HSE06": 7.7, "DD-PBE0": 7.6, "HISS": 9.2}, "range_in_decades": 2.5}, "250 °C": {"prefactor_THz": 0.29, "log10_of_the_rate_per_second": {"r²SCAN": 8.1, "HSE06": 8.8, "DD-PBE0": 8.8, "HISS": 9.9}, "range_in_decades": 1.8}, "400 °C": {"prefactor_THz": 0.33, "log10_of_the_rate_per_second": {"r²SCAN": 8.9, "HSE06": 9.4, "DD-PBE0": 9.4, "HISS": 10.2}, "range_in_decades": 1.4}}, "notes": ["Its rates count the other saddle given too, while the barrier and the prefactor beside them are those of r²SCAN's highest alone. A height over it is from single points at both saddles, as the search left them, with spin tested only at a narrow gap."]}, {"hop": "the vacancy moves", "saddles_on_the_way": 1, "film's_change": {"furthest_move": "O by 2.63 Å", "move_over_0.5_Å": "3 O and 1 In", "bonds_broken": "4 In–O", "bonds_made": "4 In–O"}, "saddle": {"its_unstable_mode_moves_most": "O", "moving_O's_metals": "In at 2.06 Å (5 O), In at 2.12 Å (6 O)", "atoms_within_3.5_Å_of_the_moving_O_xyz": "O 0.00 0.00 0.00; In -1.93 0.72 0.05; In 1.71 -1.25 0.02; Zn 0.69 1.66 -1.76; O 2.32 0.85 -0.58; O -1.13 2.07 -1.31; In 1.76 1.60 1.35; O 0.64 -2.62 1.18; O -2.54 -1.18 0.95; In -0.33 -1.40 -2.70; O 1.97 -0.33 2.39; In -1.31 -2.88 0.49; O 1.65 -2.00 -2.07", "imaginary_wavenumber_cm⁻¹": 180}, "end": {"metals_about_the_emptied_site": "In4"}, "end_over_the_start_eV": {"r²SCAN": -0.21, "HSE06": -0.39, "DD-PBE0": -0.39, "HISS": -0.59}, "barrier_eV": {"r²SCAN": 0.73, "HSE06": 0.61, "DD-PBE0": 0.61, "HISS": 0.52}, "barrier's_range_across_methods": {"eV": 0.21, "percent_of_their_mean": 34}, "zero-point_change_eV": 0.03, "rates": {"100 °C": {"prefactor_THz": 4.2, "log10_of_the_rate_per_second": {"r²SCAN": 2.7, "HSE06": 4.4, "DD-PBE0": 4.4, "HISS": 5.6}, "range_in_decades": 2.8}, "250 °C": {"prefactor_THz": 5.0, "log10_of_the_rate_per_second": {"r²SCAN": 5.6, "HSE06": 6.8, "DD-PBE0": 6.8, "HISS": 7.7}, "range_in_decades": 2.0}, "400 °C": {"prefactor_THz": 5.4, "log10_of_the_rate_per_second": {"r²SCAN": 7.2, "HSE06": 8.2, "DD-PBE0": 8.2, "HISS": 8.8}, "range_in_decades": 1.6}}}], "notes": ["At the start, relaxing in HSE06 led to another structure, with a move of 0.6 Å, so that has no value."]}], "note_on_the_runs": "A run of rough relaxations has up to four, with the time of all and the steps of the longest.", "run_times": ["rough r²SCAN relaxations of a search, in our DFT code, 3 runs (161 atoms): 312 to 396 s each on 8 vCPUs (AMD EPYC).", "rough r²SCAN bands, with their saddles and descents, in our DFT code, 26 runs (161 atoms): 187 to 861 s each on 8 vCPUs (AMD EPYC).", "r²SCAN saddle search and single point, in our DFT code, 3 runs (161 atoms): 165 to 288 s each on 8 vCPUs (AMD EPYC).", "single points in HSE06, DD-PBE0, HISS, with the search for lower states, in our DFT code, 5 runs (161 atoms): 37 to 53 s each on one H200.", "HSE06 saddle search and single point, in our DFT code, 2 runs (161 atoms): 34 to 43 s each on one H200.", "r²SCAN relaxation and single point, in our DFT code, 3 runs (161 atoms): 213 to 262 s each on 8 vCPUs (AMD EPYC).", "HSE06 relaxation and single point, in our DFT code, 3 runs (161 atoms): 27 to 28 s each on one H200.", "the whole cell's rough r²SCAN force constants, by finite differences, in our DFT code, 3 runs (161 atoms): 176 to 185 s each on one H200.", "single points in HSE06, DD-PBE0, HISS, with the search for lower states, in our DFT code (161 atoms): 44 s on one H100.", "HSE06 saddle search and single point, in our DFT code (161 atoms): 37 s on one H100.", "the whole cell's rough r²SCAN force constants, by finite differences, in our DFT code, 2 runs (161 atoms): 171 to 181 s each on one H100.", "single points in r²SCAN, HSE06, DD-PBE0, HISS, with the search for lower states, in our DFT code, 2 runs (161 atoms): 41 to 90 s each on one H100."]}